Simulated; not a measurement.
{"material": "C2/c Ta₂O₅(110) on I4₁/amd TaBO₄(110)", "family": "junctions of semiconductors and insulators", "design": {"substrate": "TaBO4", "film": "Ta2O5", "fit": 1}, "method": "One abrupt interface between two stoichiometric slabs in vacuum, at 0 K, with the film strained to the substrate. Indices are on the axes of each space group's standard setting. Each crystal was relaxed beforehand in r²SCAN+rVV10 in VASP. The learned potential PET-MAD ranked its faces and endings, and with D3 chose the arrangement, and but for magnetic metals and some other magnets set the film's thinning and inner displacements and each slab's far face, which DFT holds as they are. r²SCAN+rVV10 in our DFT code (PAW, 480 eV, dipole correction) relaxed up to 6 Å on each side of the interface, and the same atoms of each slab alone, for up to three pairs of endings. The values are those of the pair with the highest work of separation less the cost of its two cuts, which is the potential's less what the bare slabs gain in DFT. Band edges are those of the unstrained bulk crystals in HSE06, plus any spin–orbit shift from r²SCAN in VASP, lined up by the atoms' potentials in each slab's middle, and followed to the interface along any field there.", "check_against_measurements": {"summary": "The valence offsets were compared with published measurements on 103 pairs, whatever face was measured, and the conduction offsets on 40, many of them derived from measured gaps. They were 0.91 and 0.93 eV off (root mean square). Half of the valence offsets were within 0.38 eV, but 19 missed by over 1 eV, and the worst by 3.9 eV. Sorted afterwards, those with a face that is said to be made neutral by a partly filled plane, or with a warning of a field, did no better than predicting no change, and those with a gap of over 6 eV were about 1.2 eV off. The work and the dipole are unchecked. About a fifth of the library was added after this comparison: most of its magnets, ordered alloys and semimetals, every crystal of over 24 atoms, and those with Pr, Nd or a noble gas.", "properties": {"valence offset": {"bar": "missed, with a mean error in a change of 0.92 eV, against a bar of 0.35 and 1.76 for predicting no change", "least_change_taken_as_resolved": "0.95 eV"}, "conduction offset": {"bar": "missed, with a mean error in a change of 0.70 eV, against a bar of 0.35 and 1.42 for predicting no change", "least_change_taken_as_resolved": "0.95 eV"}}}, "known_limit": "Our DFT code often warns that a k-mesh, which is shifted off Γ, lacks the crystal's symmetry. For 107 bulk crystals with that warning, the HSE06 gaps were within 0.1 eV of VASP's. Its effect on the slabs is untested.", "warnings": ["This is the B form of Ta₂O₅, which is made under pressure, and not the form of usual films.", "Nothing tests how far the two crystals would react in time, or whether this interface could be grown. Other faces, endings or oxygen contents can give very different values."], "substrate": {"formula": "TaBO4", "space_group": "I4_1/amd", "lattice_lengths_A": [6.203, 6.203, 5.486], "face": "(110)", "cells_in_the_ending": 1, "outer_planes_before_relaxing": "O₂, TaB at 0.8 Å, O₂ at 1.6 Å, O₂ at 2.2 Å", "on_the_relaxed_bare_face": "each element's outermost atom lies at a depth of 0.0 Å for O, 0.7 Å for B and 1.3 Å for Ta", "hse06_gap_eV": 5.29, "r2scan_rvv10_gap_without_spin_orbit_coupling_eV": 4.11, "spin_orbit_coupling_included": true, "bare_ionisation_energy_eV": 9.35, "bare_electron_affinity_eV": 4.06}, "film": {"formula": "Ta2O5", "space_group": "C2/c", "lattice_lengths_A": [12.798, 4.838, 5.511], "face": "(110)", "cells_in_the_ending": 1, "outer_planes_before_relaxing": "TaO₂, O₂ at 1.0 Å, TaO at 1.4 Å, TaO at 2.2 Å", "on_the_relaxed_bare_face": "each element's outermost atom lies at a depth of 0.0 Å for O and 0.6 Å for Ta", "note": "The lattice lengths are the unstrained crystal's, and the bare levels the strained film's.", "hse06_gap_eV": 4.69, "r2scan_rvv10_gap_without_spin_orbit_coupling_eV": 3.68, "spin_orbit_coupling_included": true, "bare_ionisation_energy_eV": 7.65, "bare_electron_affinity_eV": 2.96}, "fit": "2 cells of Ta₂O₅(110) on 3 of TaBO₄(110), with [001] along [001], in 72.2 Å² and 256 atoms; the film is strained by +0.8% and −2.4% in the plane and +1.1% along its normal", "values": {"valence_offset_eV": 2.08, "conduction_offset_eV": 1.47, "work_of_separation_J_per_m2": 0.62, "shortest_distance_across_A": 2.12, "interface_dipole_eV": 0.37, "alignment": "staggered (type II), with the lower conduction edge in TaBO₄ and the higher valence edge in Ta₂O₅"}, "standard_errors": {}, "definitions": {"valence_offset_eV": "The film's valence edge less the substrate's.", "conduction_offset_eV": "The film's conduction edge less the substrate's.", "work_of_separation_J_per_m2": "The energy to part the interface into two relaxed slabs, with the film still strained.", "shortest_distance_across_A": "The shortest distance between an atom of the substrate and one of the film.", "interface_dipole_eV": "How far joining raises the film's levels against the substrate's, from where a common vacuum level puts them."}, "search": ["the learned potential PET-MAD, with D3's dispersion, relaxed 32 placings, and has a work of separation of 0.54 J/m² for this one", "TaBO₄ ends, before relaxing and in one cell of its face, in O₂, TaB at 0.8 Å, O₂ at 1.6 Å, O₂ at 2.2 Å", "Ta₂O₅ ends, before relaxing and in one cell of its face, in TaO₂, O₂ at 1.0 Å, TaO at 1.4 Å, TaO at 2.2 Å"], "other_endings": [], "bonding": "shortest distance across 2.12 Å (Ta–O, the film's atom first); contacts within 1.17 times their covalent radii and 0.7 Å of both atoms' shortest: Ta–O 2.8 per nm² at 2.12–2.16 Å, O–Ta 1.4 per nm² at 2.20 Å", "structure": {"cell_A": [[2.909, 4.652, 0.0], [-12.611, 4.652, 0.0], [0.0, 0.0, 50.4]], "symbols": "O O Ta B O O O O Ta B O O O O Ta B O O O O Ta B O O O O Ta B O O O O Ta B O O O O Ta B O O O O Ta B O O O O Ta B O O O O Ta B O O O O Ta B O O O O Ta B O O O O Ta B O O O O Ta B O O O O Ta B O O O O Ta B O O O O Ta B O O O O Ta B O O O O Ta B O O O O Ta B O O O O Ta B O O O O Ta B O O O O Ta B O O O O Ta B O O O Ta O O O Ta O O Ta O O O Ta O O Ta O O O Ta O O Ta O O O Ta O O Ta O O O Ta O O Ta O O O Ta O O Ta O O O Ta O O Ta O O O Ta O O Ta O O O Ta O O Ta O O O Ta O O Ta O O O Ta O O Ta O O O Ta O O Ta O O O Ta O O Ta O O O Ta O O Ta O O O Ta O O Ta O O O Ta O", "substrate_atoms": 144, "positions_from_the_learned_potential_A": [[-3.54, 5.69, 7.06], [-8.41, 8.25, 7.05], [-4.85, 4.65, 8.04], [-8.57, 6.98, 7.79], [-4.64, 6.7, 8.68], [-7.34, 7.26, 8.69], [-6.25, 5.03, 9.39], [-8.63, 4.28, 9.39], [-5.98, 6.98, 10.14], [-7.44, 4.65, 10.18], [-7.59, 5.88, 10.95], [-7.29, 3.43, 10.94], [-6.96, 8.08, 11.56], [-5.0, 5.88, 11.56], [-8.57, 6.98, 12.34], [-4.85, 4.65, 12.34], [-11.2, 4.25, 13.13], [-3.68, 5.05, 13.13], [-4.81, 7.38, 13.75], [-7.16, 6.58, 13.75], [-7.44, 4.65, 14.54], [-5.98, 6.98, 14.54], [-9.05, 3.56, 15.32], [-5.83, 5.75, 15.32], [-3.24, 5.75, 15.94], [-8.73, 8.21, 15.94], [-4.85, 4.65, 16.73], [-8.57, 6.98, 16.73], [-4.57, 6.58, 17.51], [-7.39, 7.38, 17.51], [-6.26, 5.05, 18.14], [-8.61, 4.25, 18.14], [-5.98, 6.98, 18.92], [-7.44, 4.65, 18.92], [-7.6, 5.89, 19.73], [-7.3, 3.43, 19.72], [-6.98, 8.08, 20.36], [-5.0, 5.86, 20.33], [-8.57, 6.97, 21.13], [-4.79, 4.64, 21.12], [-11.22, 4.24, 21.93], [-3.61, 5.02, 21.88], [-4.78, 7.31, 22.52], [-7.21, 6.66, 22.63], [-7.42, 4.63, 23.2], [-5.94, 7.01, 23.4], [-8.73, 3.61, 24.18], [-5.94, 5.71, 24.17], [-8.72, 5.69, 7.06], [-0.97, 3.6, 7.05], [-10.02, 4.65, 8.04], [-1.13, 2.32, 7.79], [-9.81, 6.7, 8.68], [0.1, 2.61, 8.69], [-11.42, 5.03, 9.39], [1.72, 4.28, 9.39], [1.46, 2.33, 10.14], [-0.0, 0.0, 10.18], [-0.15, 1.22, 10.95], [-9.55, 8.08, 10.94], [0.47, 3.43, 11.56], [-10.17, 5.88, 11.56], [-1.13, 2.33, 12.34], [-10.02, 4.65, 12.34], [-0.85, 4.25, 13.13], [-8.85, 5.05, 13.13], [-9.98, 7.38, 13.75], [0.28, 1.93, 13.75], [0.0, 0.0, 14.54], [1.45, 2.33, 14.54], [1.3, 3.56, 15.32], [-11.0, 5.75, 15.32], [-8.41, 5.75, 15.94], [-1.29, 3.56, 15.94], [-10.02, 4.65, 16.73], [-1.13, 2.33, 16.73], [-9.75, 6.58, 17.51], [0.04, 2.72, 17.51], [-11.44, 5.05, 18.14], [1.73, 4.25, 18.14], [1.45, 2.33, 18.92], [0.0, 0.0, 18.92], [-0.15, 1.23, 19.7], [-9.55, 8.07, 19.74], [0.45, 3.46, 20.29], [-10.2, 5.89, 20.38], [-1.16, 2.36, 21.1], [-10.04, 4.65, 21.12], [-0.82, 4.27, 21.93], [-8.84, 5.03, 21.91], [-9.91, 7.26, 22.73], [0.3, 1.94, 22.41], [2.84, 4.65, 23.18], [1.36, 2.29, 23.38], [1.23, 3.6, 24.07], [-11.47, 5.7, 24.2], [-1.28, 1.04, 7.06], [-6.14, 3.6, 7.05], [0.32, 4.65, 8.04], [-3.4, 6.98, 7.79], [-2.37, 2.05, 8.68], [-5.07, 2.61, 8.69], [-1.08, 5.03, 9.39], [-3.46, 4.28, 9.39], [-3.72, 2.33, 10.14], [-2.27, 4.65, 10.18], [-2.41, 5.88, 10.95], [-2.11, 3.43, 10.94], [-4.7, 3.43, 11.56], [-2.74, 1.23, 11.56], [-3.4, 6.98, 12.34], [0.32, 4.65, 12.34], [-6.03, 4.25, 13.13], [1.5, 5.05, 13.13], [-2.54, 2.72, 13.75], [-4.89, 1.93, 13.75], [-2.26, 4.65, 14.54], [-3.72, 2.33, 14.54], [-3.88, 3.56, 15.32], [-0.65, 5.75, 15.32], [-0.98, 1.09, 15.94], [-6.46, 3.56, 15.94], [0.32, 4.65, 16.73], [-3.4, 6.98, 16.73], [-2.31, 1.93, 17.51], [-5.13, 2.72, 17.51], [-1.09, 5.05, 18.14], [-3.44, 4.25, 18.14], [-3.72, 2.33, 18.92], [-2.26, 4.65, 18.92], [-2.42, 5.88, 19.69], [-2.11, 3.44, 19.71], [-4.68, 3.41, 20.35], [-2.76, 1.25, 20.35], [-3.36, 6.92, 21.13], [0.3, 4.66, 21.09], [-6.02, 4.25, 21.92], [1.52, 5.02, 21.84], [-2.38, 2.64, 22.62], [-4.95, 1.96, 22.58], [-2.15, 4.63, 23.42], [-3.7, 2.38, 23.43], [-3.72, 3.68, 24.03], [-0.76, 5.84, 24.19], [-6.93, 7.76, 43.35], [-2.36, 5.97, 42.69], [-3.9, 6.93, 43.22], [-5.62, 5.12, 42.27], [-3.08, 4.4, 42.2], [-5.59, 7.1, 42.07], [-4.75, 2.4, 41.33], [-8.2, 4.1, 41.21], [-4.65, 4.29, 40.88], [-7.0, 6.64, 40.74], [-4.35, 6.28, 40.43], [-6.11, 4.11, 39.66], [-7.86, 5.35, 39.68], [-3.22, 3.82, 39.59], [-2.07, 6.27, 38.67], [-3.83, 7.0, 38.65], [-8.43, 3.58, 38.58], [-7.18, 6.02, 37.88], [-4.59, 5.68, 37.63], [-0.8, 5.79, 37.35], [-6.23, 3.46, 37.12], [-3.47, 2.81, 36.61], [-5.99, 5.12, 36.38], [-2.2, 5.24, 36.11], [-5.91, 7.22, 35.86], [-7.58, 5.04, 35.19], [-2.99, 3.95, 35.04], [-4.73, 4.69, 35.02], [-6.42, 2.54, 34.16], [-8.16, 3.29, 34.14], [-3.56, 2.19, 33.99], [-2.32, 4.66, 33.32], [-6.04, 6.65, 33.07], [-5.15, 2.11, 32.8], [-7.68, 4.43, 32.57], [-4.91, 3.78, 32.05], [-7.44, 6.09, 31.83], [-3.64, 6.2, 31.55], [-1.05, 5.87, 31.3], [-2.71, 3.65, 30.62], [-4.41, 4.9, 30.5], [-6.17, 5.61, 30.5], [-7.87, 3.4, 29.57], [-3.27, 1.88, 29.51], [-5.01, 3.14, 29.47], [-3.81, 5.58, 28.76], [-1.17, 5.22, 28.43], [-6.45, 2.92, 28.23], [-2.89, 3.1, 27.98], [-6.39, 4.76, 27.64], [-2.55, 4.72, 27.12], [-5.15, 7.39, 26.95], [-5.45, 2.07, 26.89], [-4.19, 4.92, 26.12], [-5.83, 5.87, 26.28], [-7.71, 6.41, 25.86], [-0.63, 5.43, 43.35], [-8.66, 8.3, 42.69], [2.4, 4.61, 43.22], [0.68, 2.79, 42.27], [-9.38, 6.73, 42.2], [0.71, 4.78, 42.07], [-11.05, 4.73, 41.33], [-1.89, 1.77, 41.21], [-10.96, 6.62, 40.88], [-0.7, 4.32, 40.74], [1.96, 3.95, 40.43], [0.19, 1.78, 39.66], [-1.55, 3.02, 39.68], [-9.52, 6.14, 39.59], [-8.38, 8.59, 38.67], [2.48, 4.68, 38.65], [-2.12, 1.25, 38.58], [-0.87, 3.69, 37.88], [1.71, 3.36, 37.63], [-7.1, 8.12, 37.35], [0.07, 1.13, 37.12], [-9.77, 5.13, 36.61], [0.31, 2.8, 36.38], [-8.5, 7.56, 36.11], [0.39, 4.9, 35.86], [-1.28, 2.72, 35.19], [-9.29, 6.27, 35.04], [-11.03, 7.02, 35.02], [-0.11, 0.21, 34.16], [-1.85, 0.96, 34.14], [-9.87, 4.52, 33.99], [-8.62, 6.99, 33.32], [0.27, 4.32, 33.07], [-11.46, 4.44, 32.8], [-1.37, 2.1, 32.57], [-11.22, 6.1, 32.05], [-1.13, 3.77, 31.83], [-9.95, 8.53, 31.55], [-7.36, 8.19, 31.3], [-9.03, 5.99, 30.64], [-10.72, 7.23, 30.5], [0.13, 3.3, 30.5], [-1.58, 1.14, 29.51], [-9.53, 4.2, 29.54], [-11.34, 5.52, 29.44], [-10.17, 7.98, 28.79], [-7.5, 7.56, 28.53], [-0.16, 0.65, 28.2], [-9.17, 5.4, 28.06], [-0.18, 2.44, 27.45], [-8.88, 7.06, 27.22], [1.12, 4.99, 26.84], [-11.8, 4.4, 26.88], [-10.52, 7.13, 26.18], [0.5, 3.5, 26.09], [-1.49, 3.98, 25.51]], "relaxed_positions_A": [[-3.54, 5.69, 7.06], [-8.41, 8.25, 7.05], [-4.85, 4.65, 8.04], [-8.57, 6.98, 7.79], [-4.64, 6.7, 8.68], [-7.34, 7.26, 8.69], [-6.25, 5.03, 9.39], [-8.63, 4.28, 9.39], [-5.98, 6.98, 10.14], [-7.44, 4.65, 10.18], [-7.59, 5.88, 10.95], [-7.29, 3.43, 10.94], [-6.96, 8.08, 11.56], [-5.0, 5.88, 11.56], [-8.57, 6.98, 12.34], [-4.85, 4.65, 12.34], [-11.2, 4.25, 13.13], [-3.68, 5.05, 13.13], [-4.81, 7.38, 13.75], [-7.16, 6.58, 13.75], [-7.44, 4.65, 14.54], [-5.98, 6.98, 14.54], [-9.05, 3.56, 15.32], [-5.83, 5.75, 15.32], [-3.24, 5.75, 15.94], [-8.73, 8.21, 15.94], [-4.85, 4.65, 16.73], [-8.57, 6.98, 16.73], [-4.57, 6.58, 17.51], [-7.39, 7.38, 17.51], [-6.26, 5.05, 18.14], [-8.61, 4.25, 18.14], [-5.98, 6.98, 18.92], [-7.44, 4.65, 18.92], [-7.6, 5.89, 19.72], [-7.3, 3.42, 19.72], [-6.98, 8.08, 20.35], [-5.01, 5.86, 20.33], [-8.57, 6.97, 21.13], [-4.8, 4.64, 21.13], [-11.21, 4.23, 21.93], [-3.62, 5.03, 21.87], [-4.78, 7.32, 22.52], [-7.2, 6.65, 22.61], [-7.43, 4.63, 23.21], [-5.95, 6.99, 23.39], [-8.75, 3.6, 24.17], [-5.92, 5.69, 24.14], [-8.72, 5.69, 7.06], [-0.97, 3.6, 7.05], [-10.02, 4.65, 8.04], [-1.13, 2.32, 7.79], [-9.81, 6.7, 8.68], [0.1, 2.61, 8.69], [-11.42, 5.03, 9.39], [1.72, 4.28, 9.39], [1.46, 2.33, 10.14], [-0.0, 0.0, 10.18], [-0.15, 1.22, 10.95], [-9.55, 8.08, 10.94], [0.47, 3.43, 11.56], [-10.17, 5.88, 11.56], [-1.13, 2.33, 12.34], [-10.02, 4.65, 12.34], [-0.85, 4.25, 13.13], [-8.85, 5.05, 13.13], [-9.98, 7.38, 13.75], [0.28, 1.93, 13.75], [0.0, 0.0, 14.54], [1.45, 2.33, 14.54], [1.3, 3.56, 15.32], [-11.0, 5.75, 15.32], [-8.41, 5.75, 15.94], [-1.29, 3.56, 15.94], [-10.02, 4.65, 16.73], [-1.13, 2.33, 16.73], [-9.75, 6.58, 17.51], [0.04, 2.72, 17.51], [-11.44, 5.05, 18.14], [1.73, 4.25, 18.14], [1.45, 2.33, 18.92], [0.0, 0.0, 18.92], [-0.15, 1.23, 19.69], [-9.55, 8.07, 19.73], [0.45, 3.45, 20.29], [-10.2, 5.88, 20.37], [-1.16, 2.36, 21.1], [-10.04, 4.65, 21.12], [-0.82, 4.26, 21.93], [-8.84, 5.04, 21.9], [-9.91, 7.27, 22.7], [0.3, 1.93, 22.41], [2.85, 4.65, 23.19], [1.37, 2.3, 23.36], [1.24, 3.62, 24.04], [-11.44, 5.71, 24.18], [-1.28, 1.04, 7.06], [-6.14, 3.6, 7.05], [0.32, 4.65, 8.04], [-3.4, 6.98, 7.79], [-2.37, 2.05, 8.68], [-5.07, 2.61, 8.69], [-1.08, 5.03, 9.39], [-3.46, 4.28, 9.39], [-3.72, 2.33, 10.14], [-2.27, 4.65, 10.18], [-2.41, 5.88, 10.95], [-2.11, 3.43, 10.94], [-4.7, 3.43, 11.56], [-2.74, 1.23, 11.56], [-3.4, 6.98, 12.34], [0.32, 4.65, 12.34], [-6.03, 4.25, 13.13], [1.5, 5.05, 13.13], [-2.54, 2.72, 13.75], [-4.89, 1.93, 13.75], [-2.26, 4.65, 14.54], [-3.72, 2.33, 14.54], [-3.88, 3.56, 15.32], [-0.65, 5.75, 15.32], [-0.98, 1.09, 15.94], [-6.46, 3.56, 15.94], [0.32, 4.65, 16.73], [-3.4, 6.98, 16.73], [-2.31, 1.93, 17.51], [-5.13, 2.72, 17.51], [-1.09, 5.05, 18.14], [-3.44, 4.25, 18.14], [-3.72, 2.33, 18.92], [-2.26, 4.65, 18.92], [-2.42, 5.88, 19.68], [-2.11, 3.44, 19.7], [-4.68, 3.4, 20.34], [-2.77, 1.25, 20.34], [-3.36, 6.92, 21.13], [0.3, 4.66, 21.09], [-6.02, 4.24, 21.91], [1.53, 5.03, 21.83], [-2.39, 2.64, 22.61], [-4.96, 1.95, 22.59], [-2.13, 4.62, 23.44], [-3.7, 2.38, 23.44], [-3.73, 3.67, 24.01], [-0.74, 5.84, 24.19], [-6.93, 7.76, 43.29], [-2.35, 5.97, 42.63], [-3.9, 6.93, 43.16], [-5.62, 5.11, 42.22], [-3.07, 4.4, 42.14], [-5.59, 7.1, 42.01], [-4.74, 2.4, 41.27], [-8.19, 4.1, 41.16], [-4.65, 4.29, 40.82], [-7.0, 6.64, 40.68], [-4.34, 6.28, 40.37], [-6.11, 4.11, 39.61], [-7.85, 5.35, 39.62], [-3.22, 3.81, 39.53], [-2.07, 6.27, 38.61], [-3.82, 7.0, 38.59], [-8.42, 3.58, 38.52], [-7.18, 6.02, 37.82], [-4.59, 5.68, 37.57], [-0.79, 5.79, 37.3], [-6.23, 3.46, 37.07], [-3.46, 2.81, 36.55], [-5.99, 5.12, 36.33], [-2.19, 5.24, 36.05], [-5.91, 7.22, 35.8], [-7.58, 5.04, 35.13], [-2.98, 3.95, 34.99], [-4.72, 4.69, 34.96], [-6.42, 2.54, 34.1], [-8.16, 3.29, 34.08], [-3.56, 2.19, 33.93], [-2.32, 4.66, 33.27], [-6.04, 6.65, 33.02], [-5.15, 2.11, 32.74], [-7.68, 4.42, 32.51], [-4.91, 3.77, 32.0], [-7.44, 6.09, 31.77], [-3.64, 6.2, 31.49], [-1.05, 5.86, 31.24], [-2.72, 3.66, 30.56], [-4.42, 4.89, 30.46], [-6.17, 5.62, 30.43], [-7.86, 3.4, 29.52], [-3.26, 1.89, 29.48], [-5.0, 3.14, 29.42], [-3.79, 5.58, 28.7], [-1.16, 5.24, 28.37], [-6.45, 2.94, 28.18], [-2.88, 3.11, 27.94], [-6.36, 4.78, 27.61], [-2.57, 4.74, 27.11], [-5.15, 7.42, 26.89], [-5.44, 2.11, 26.83], [-4.17, 4.97, 26.05], [-5.83, 5.89, 26.24], [-7.71, 6.4, 25.78], [-0.62, 5.43, 43.29], [-8.66, 8.3, 42.63], [2.41, 4.6, 43.16], [0.69, 2.79, 42.22], [-9.38, 6.73, 42.14], [0.72, 4.78, 42.01], [-11.05, 4.73, 41.27], [-1.89, 1.77, 41.16], [-10.96, 6.62, 40.82], [-0.69, 4.32, 40.68], [1.96, 3.95, 40.37], [0.2, 1.78, 39.61], [-1.55, 3.02, 39.62], [-9.52, 6.14, 39.53], [-8.38, 8.59, 38.61], [2.48, 4.67, 38.59], [-2.12, 1.25, 38.52], [-0.87, 3.69, 37.82], [1.71, 3.35, 37.57], [-7.1, 8.12, 37.3], [0.08, 1.13, 37.07], [-9.77, 5.13, 36.55], [0.31, 2.8, 36.33], [-8.5, 7.56, 36.05], [0.39, 4.9, 35.8], [-1.27, 2.72, 35.13], [-9.29, 6.27, 34.99], [-11.03, 7.02, 34.96], [-0.11, 0.21, 34.1], [-1.85, 0.96, 34.08], [-9.86, 4.52, 33.93], [-8.62, 6.99, 33.27], [0.27, 4.32, 33.02], [-11.45, 4.44, 32.74], [-1.37, 2.1, 32.51], [-11.21, 6.1, 32.0], [-1.13, 3.76, 31.77], [-9.94, 8.53, 31.49], [-7.36, 8.19, 31.24], [-9.03, 5.99, 30.58], [-10.73, 7.23, 30.46], [0.13, 3.31, 30.42], [-1.58, 1.13, 29.45], [-9.53, 4.21, 29.5], [-11.34, 5.51, 29.38], [-10.16, 7.97, 28.73], [-7.49, 7.58, 28.46], [-0.16, 0.63, 28.15], [-9.16, 5.41, 28.0], [-0.18, 2.44, 27.43], [-8.88, 7.06, 27.17], [1.12, 4.99, 26.79], [-11.8, 4.41, 26.8], [-10.51, 7.14, 26.12], [0.5, 3.49, 26.06], [-1.48, 3.96, 25.43]], "largest_force_eV_per_A": 0.201}, "run_times": ["structure search with the learned potential PET-MAD and D3 (256 atoms): 1,239 s on 16 vCPUs (AMD EPYC).", "r²SCAN+rVV10 potentials and edges of a bulk crystal in our DFT code, 2 runs (12 to 14 atoms): 7 to 9 s each on 16 vCPUs (AMD EPYC, Intel Xeon).", "HSE06 band edges of a bulk crystal in our DFT code, 2 runs (12 to 14 atoms): 8 to 10 s each on 16 vCPUs (AMD EPYC).", "r²SCAN+rVV10 relaxation of a slab in our DFT code, 3 runs (112 to 256 atoms): 157 to 2,318 s each on 16 vCPUs (Intel Xeon).", "r²SCAN+rVV10 single point of a slab in our DFT code, 3 runs (112 to 256 atoms): 79 to 277 s each on 16 vCPUs (Intel Xeon)."]}